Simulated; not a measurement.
{"material": "Fd-3m CoAl₂O₄(110) on F-43m GaAs(110)", "family": "junctions of semiconductors and insulators", "design": {"substrate": "GaAs", "film": "CoAl2O4", "fit": 1}, "method": "One abrupt interface between two stoichiometric slabs in vacuum, at 0 K, with the film strained to the substrate. Indices are on the axes of each space group's standard setting. Each crystal was relaxed beforehand in r²SCAN+rVV10 in VASP. The learned potential PET-MAD ranked its faces and endings, and with D3 chose the arrangement, and but for magnetic metals and some other magnets set the film's thinning and inner displacements and each slab's far face, which DFT holds as they are. r²SCAN+rVV10 in our DFT code (PAW, 480 eV, dipole correction) relaxed up to 6 Å on each side of the interface, and the same atoms of each slab alone, for up to three pairs of endings. The values are those of the pair with the highest work of separation less the cost of its two cuts, which is the potential's less what the bare slabs gain in DFT. Band edges are those of the unstrained bulk crystals in HSE06, plus any spin–orbit shift from r²SCAN in VASP, lined up by the atoms' potentials in each slab's middle, and followed to the interface along any field there.", "check_against_measurements": {"summary": "The valence offsets were compared with published measurements on 103 pairs, whatever face was measured, and the conduction offsets on 40, many of them derived from measured gaps. They were 0.91 and 0.93 eV off (root mean square). Half of the valence offsets were within 0.38 eV, but 19 missed by over 1 eV, and the worst by 3.9 eV. Sorted afterwards, those with a face that is said to be made neutral by a partly filled plane, or with a warning of a field, did no better than predicting no change, and those with a gap of over 6 eV were about 1.2 eV off. The work and the dipole are unchecked. About a fifth of the library was added after this comparison: most of its magnets, ordered alloys and semimetals, every crystal of over 24 atoms, and those with Pr, Nd or a noble gas.", "properties": {"valence offset": {"bar": "missed, with a mean error in a change of 0.92 eV, against a bar of 0.35 and 1.76 for predicting no change", "least_change_taken_as_resolved": "0.95 eV"}, "conduction offset": {"bar": "missed, with a mean error in a change of 0.70 eV, against a bar of 0.35 and 1.42 for predicting no change", "least_change_taken_as_resolved": "0.95 eV"}}}, "known_limit": "Our DFT code often warns that a k-mesh, which is shifted off Γ, lacks the crystal's symmetry. For 107 bulk crystals with that warning, the HSE06 gaps were within 0.1 eV of VASP's. Its effect on the slabs is untested.", "warnings": ["HSE06 can miss a magnet's gap by over 1 eV. It makes those of iron(III)'s and chromium(III)'s oxides too wide, and those of manganese(II)'s compounds too narrow.", "Nothing tests how far the two crystals would react in time, or whether this interface could be grown. Other faces, endings or oxygen contents can give very different values."], "caution": "Some of these results are doubtful; see the notes after them.", "substrate": {"formula": "GaAs", "space_group": "F-43m", "lattice_lengths_A": [5.65, 5.65, 5.65], "face": "(110)", "cells_in_the_ending": 1, "outer_planes_before_relaxing": "GaAs, GaAs at 2.0 Å", "on_the_relaxed_bare_face": "each element's outermost atom lies at a depth of 0.0 Å for As and 0.7 Å for Ga", "hse06_gap_eV": 1.31, "r2scan_rvv10_gap_without_spin_orbit_coupling_eV": 1.02, "spin_orbit_coupling_included": true, "bare_ionisation_energy_eV": 5.17, "bare_electron_affinity_eV": 3.86}, "film": {"formula": "CoAl2O4", "space_group": "Fd-3m", "lattice_lengths_A": [8.068, 8.068, 8.068], "face": "(110)", "cells_in_the_ending": 1, "outer_planes_before_relaxing": "AlO, O at 0.3 Å, Co₂Al₂O₄ at 1.6 Å, Al₂O₂ at 2.9 Å (the cut goes through a plane of Al₂O₂, and leaves it partly filled, with AlO)", "on_the_relaxed_bare_face": "each element's outermost atom lies at a depth of 0.0 Å for O, 0.5 Å for Al and 1.4 Å for Co", "space_group_note": "The group is that without the spins. The cell was relaxed in a magnetic order of lower symmetry.", "note": "The lattice lengths are the unstrained crystal's, and the bare levels the strained film's.", "hse06_gap_eV": 5.09, "r2scan_rvv10_gap_without_spin_orbit_coupling_eV": 2.26, "spin_orbit_coupling_included": false, "bare_ionisation_energy_eV": 7.22, "bare_electron_affinity_eV": 2.13}, "fit": "1 cell of CoAl₂O₄(110) on 2 of GaAs(110), with [1-10] along [001], in 45.1 Å² and 146 atoms; the film is strained by −1.0% and −1.0% in the plane and +0.7% along its normal", "values": {"valence_offset_eV": -2.22, "conduction_offset_eV": 1.56, "work_of_separation_J_per_m2": 1.24, "shortest_distance_across_A": 1.92, "interface_dipole_eV": -0.17, "alignment": "straddling (type I), with the lower conduction edge in GaAs and the higher valence edge in GaAs"}, "standard_errors": {}, "definitions": {"valence_offset_eV": "The film's valence edge less the substrate's.", "conduction_offset_eV": "The film's conduction edge less the substrate's.", "work_of_separation_J_per_m2": "The energy to part the interface into two relaxed slabs, with the film still strained.", "shortest_distance_across_A": "The shortest distance between an atom of the substrate and one of the film.", "interface_dipole_eV": "How far joining raises the film's levels against the substrate's, from where a common vacuum level puts them."}, "search": ["the learned potential PET-MAD, with D3's dispersion, relaxed 32 placings, and has a work of separation of 1.13 J/m² for this one", "GaAs ends, before relaxing and in one cell of its face, in GaAs, GaAs at 2.0 Å", "CoAl₂O₄ ends, before relaxing and in one cell of its face, in AlO, O at 0.3 Å, Co₂Al₂O₄ at 1.6 Å, Al₂O₂ at 2.9 Å (the cut goes through a plane of Al₂O₂, and leaves it partly filled, with AlO)", "the potential has no spin, and was given Zn in place of Co"], "other_endings": [], "bonding": "shortest distance across 1.92 Å (O–Ga, the film's atom first); contacts within 1.17 times their covalent radii and 0.7 Å of both atoms' shortest: O–Ga 4.4 per nm² at 1.92–2.08 Å, Co–As 2.2 per nm² at 2.72 Å", "magnetism": ["bulk CoAl₂O₄ is antiferromagnetic, with 2.6 µB on Co, which came lowest from 2 collinear starts in VASP's r²SCAN before it was relaxed, by 16 meV for each magnetic atom; longer and non-collinear orders weren't tried, and the real crystal's may differ", "in our DFT code's spheres, which differ from VASP's, its magnetic atoms nearest the interface have 2.4 µB on Co, against 2.4 µB on Co at the bare face; inside the slab they have 2.4 µB on Co", "CoAl₂O₄'s cells are counted as magnetic ones, and its slab's moments needn't cancel", "with spins started as in the bulk, the joined cell has 0.0 µB, and its parts 0.0"], "moments_of_the_structures_atoms_bohr_magnetons": [-0.0, -0.0, -0.0, -0.0, -0.0, -0.0, -0.0, -0.0, -0.0, -0.0, -0.0, -0.0, -0.0, -0.0, -0.0, -0.0, -0.0, -0.0, -0.0, -0.0, -0.0, -0.0, -0.0, -0.0, -0.0, -0.0, -0.0, -0.0, -0.0, -0.0, -0.0, -0.0, -0.0, -0.0, -0.0, -0.0, -0.0, -0.0, 0.0, -0.0, -0.0, -0.0, 0.0, -0.0, -0.0, -0.0, -0.0, -0.02, 0.05, 0.0, -0.01, 2.4, -2.33, 0.0, 0.0, -0.06, 0.06, 0.06, -0.06, -0.05, 0.04, 0.0, -0.0, 0.04, -0.06, 2.41, -2.39, -0.0, -0.0, -0.07, 0.06, 0.06, -0.07, -0.06, 0.05, 0.0, -0.0, 0.06, -0.06, 2.41, -2.41, -0.0, -0.0, -0.06, 0.06, 0.06, -0.06, -0.06, 0.06, -0.0, -0.0, 0.06, -0.06, 2.41, -2.41, 0.0, -0.0, -0.06, 0.06, 0.06, -0.06, -0.06, 0.06, -0.0, -0.0, 0.06, -0.06, 2.4, -2.41, -0.0, -0.0, -0.06, 0.06, 0.06, -0.06, -0.06, 0.06, 0.0, 0.0, 0.06, -0.06, 2.42, -2.4, -0.0, -0.0, -0.06, 0.06, 0.06, -0.06, -0.05, 0.05, 0.0, 0.0, 0.05, -0.05, 2.38, -2.41, 0.0, 0.0, -0.06, 0.07, 0.07, -0.06, -0.01, 0.0, 0.04], "structure": {"cell_A": [[0.0, 5.65, 0.0], [-7.99, 0.0, 0.0], [0.0, 0.0, 57.6]], "symbols": "Ga As Ga As Ga As Ga As Ga As Ga As Ga As Ga As Ga As Ga As Ga As Ga As Ga As Ga As Ga As Ga As Ga As Ga As Ga As Ga As Ga As Ga As Ga As Ga As O Al O Co Co Al Al O O O O O O Al Al O O Co Co Al Al O O O O O O Al Al O O Co Co Al Al O O O O O O Al Al O O Co Co Al Al O O O O O O Al Al O O Co Co Al Al O O O O O O Al Al O O Co Co Al Al O O O O O O Al Al O O Co Co Al Al O O O O O Al O", "substrate_atoms": 48, "positions_from_the_learned_potential_A": [[-2.0, 2.42, 7.45], [-4.0, 1.23, 6.78], [-4.0, 0.01, 8.93], [-2.0, 4.25, 9.03], [-2.0, 2.81, 11.03], [-4.0, 1.39, 11.0], [-3.99, 0.0, 13.01], [-2.0, 4.24, 13.01], [-2.0, 2.82, 15.01], [-3.99, 1.41, 15.01], [-3.99, 0.0, 17.0], [-2.0, 4.24, 17.0], [-2.0, 2.82, 19.0], [-3.99, 1.41, 19.0], [-3.99, 0.0, 21.0], [-2.0, 4.24, 21.0], [-2.0, 2.82, 23.0], [-3.99, 1.41, 23.0], [-3.99, 0.0, 25.0], [-2.0, 4.24, 24.98], [-1.99, 2.89, 27.02], [-3.98, 1.42, 26.99], [-3.83, 5.44, 28.8], [-1.96, 3.99, 29.17], [-6.0, 2.42, 7.45], [-0.01, 1.23, 6.78], [-0.0, 0.01, 8.93], [-6.0, 4.25, 9.03], [-5.99, 2.81, 11.03], [-0.0, 1.39, 11.0], [-7.99, 0.0, 13.01], [-5.99, 4.24, 13.01], [-5.99, 2.82, 15.01], [0.0, 1.41, 15.01], [0.0, 0.0, 17.0], [-5.99, 4.24, 17.0], [-5.99, 2.82, 19.0], [-7.99, 1.41, 19.0], [-7.99, 0.0, 21.0], [-5.99, 4.24, 21.0], [-5.99, 2.82, 23.0], [0.0, 1.41, 23.0], [-7.99, 5.64, 24.98], [-5.99, 4.23, 25.01], [-6.01, 2.81, 27.04], [-0.02, 1.42, 26.94], [-0.07, 5.5, 28.8], [-6.02, 4.1, 29.13], [-7.4, 0.87, 50.82], [-5.81, 0.87, 50.27], [-4.0, 0.87, 50.32], [-0.77, 0.86, 49.5], [-6.74, 3.69, 48.93], [-3.7, 2.14, 48.97], [-3.7, 5.24, 48.97], [-5.64, 5.2, 49.04], [-1.95, 5.04, 49.04], [-1.95, 2.34, 49.03], [-5.64, 2.18, 49.04], [-3.97, 0.86, 47.69], [-3.74, 3.69, 47.96], [-1.78, 3.69, 47.81], [-5.84, 0.86, 47.56], [-7.69, 0.86, 47.52], [-7.93, 3.69, 47.51], [-4.76, 3.69, 46.25], [-2.76, 0.86, 46.17], [-7.85, 5.11, 46.24], [-7.85, 2.26, 46.24], [-1.73, 2.46, 46.23], [-5.93, 2.14, 46.2], [-5.93, 5.24, 46.21], [-1.73, 4.92, 46.24], [-7.93, 3.69, 44.97], [-7.72, 0.86, 44.97], [-5.82, 0.86, 44.8], [-1.83, 3.69, 44.8], [-3.72, 3.69, 44.63], [-3.93, 0.87, 44.63], [-0.81, 0.87, 43.36], [-6.85, 3.68, 43.36], [-3.83, 2.28, 43.36], [-3.83, 5.1, 43.36], [-5.73, 5.25, 43.36], [-1.92, 4.95, 43.36], [-1.94, 2.44, 43.36], [-5.72, 2.11, 43.36], [-3.93, 0.87, 42.1], [-3.72, 3.69, 42.1], [-1.83, 3.69, 41.92], [-5.82, 0.86, 41.93], [-7.71, 0.86, 41.75], [-7.93, 3.69, 41.75], [-4.8, 3.7, 40.49], [-2.85, 0.86, 40.49], [-7.82, 5.1, 40.49], [-7.82, 2.28, 40.49], [-1.74, 2.43, 40.49], [-5.92, 2.13, 40.49], [-5.93, 5.27, 40.49], [-1.72, 4.94, 40.49], [-7.93, 3.69, 39.22], [-7.72, 0.86, 39.22], [-5.82, 0.86, 39.05], [-1.83, 3.69, 39.05], [-3.72, 3.69, 38.88], [-3.93, 0.87, 38.88], [-0.81, 0.87, 37.61], [-6.85, 3.68, 37.61], [-3.83, 2.28, 37.61], [-3.83, 5.1, 37.61], [-5.73, 5.25, 37.61], [-1.92, 4.95, 37.61], [-1.94, 2.44, 37.61], [-5.72, 2.11, 37.61], [-3.93, 0.87, 36.35], [-3.72, 3.69, 36.35], [-1.83, 3.69, 36.18], [-5.82, 0.86, 36.18], [-7.71, 0.86, 36.01], [-7.93, 3.69, 36.0], [-4.8, 3.69, 34.77], [-2.76, 0.86, 34.83], [-7.83, 5.1, 34.73], [-7.83, 2.28, 34.74], [-1.72, 2.46, 34.74], [-5.94, 2.13, 34.77], [-5.94, 5.25, 34.78], [-1.72, 4.92, 34.74], [-7.89, 3.68, 33.39], [-7.71, 0.87, 33.47], [-5.85, 0.86, 33.42], [-1.78, 3.68, 33.21], [-3.79, 3.67, 33.06], [-3.98, 0.87, 33.29], [-0.84, 0.88, 31.81], [-6.81, 3.66, 31.75], [-3.76, 2.16, 32.03], [-3.76, 5.19, 32.08], [-5.68, 5.22, 32.02], [-2.01, 5.04, 32.01], [-2.01, 2.35, 31.98], [-5.65, 2.11, 31.92], [-4.02, 0.8, 30.62], [-5.88, 0.78, 30.7], [-7.58, 0.93, 30.32]], "relaxed_positions_A": [[-2.0, 2.42, 7.45], [-4.0, 1.23, 6.78], [-4.0, 0.01, 8.93], [-2.0, 4.25, 9.03], [-2.0, 2.81, 11.03], [-4.0, 1.39, 11.0], [-3.99, 0.0, 13.01], [-2.0, 4.24, 13.01], [-2.0, 2.82, 15.01], [-3.99, 1.41, 15.01], [-3.99, 0.0, 17.0], [-2.0, 4.24, 17.0], [-2.0, 2.82, 19.0], [-3.99, 1.41, 19.0], [-3.99, 0.0, 21.0], [-2.0, 4.24, 21.0], [-2.0, 2.82, 23.0], [-3.99, 1.41, 23.0], [-3.99, -0.0, 24.99], [-2.0, 4.23, 24.99], [-1.99, 2.88, 27.03], [-3.98, 1.41, 27.0], [-3.82, 5.44, 28.8], [-1.95, 3.99, 29.19], [-6.0, 2.42, 7.45], [-0.01, 1.23, 6.78], [-0.0, 0.01, 8.93], [-6.0, 4.25, 9.03], [-5.99, 2.81, 11.03], [-0.0, 1.39, 11.0], [-7.99, 0.0, 13.01], [-5.99, 4.24, 13.01], [-5.99, 2.82, 15.01], [0.0, 1.41, 15.01], [0.0, 0.0, 17.0], [-5.99, 4.24, 17.0], [-5.99, 2.82, 19.0], [-7.99, 1.41, 19.0], [-7.99, 0.0, 21.0], [-5.99, 4.24, 21.0], [-5.99, 2.82, 23.0], [0.0, 1.41, 23.0], [-7.99, 5.64, 24.97], [-5.99, 4.22, 25.02], [-6.0, 2.79, 27.02], [-0.02, 1.41, 26.94], [-0.06, 5.49, 28.79], [-6.0, 4.09, 29.14], [-7.4, 0.87, 50.84], [-5.82, 0.87, 50.29], [-4.01, 0.87, 50.34], [-0.77, 0.86, 49.51], [-6.75, 3.69, 48.94], [-3.71, 2.14, 48.99], [-3.71, 5.24, 48.99], [-5.64, 5.2, 49.06], [-1.96, 5.04, 49.06], [-1.96, 2.34, 49.05], [-5.64, 2.18, 49.05], [-3.98, 0.86, 47.71], [-3.75, 3.69, 47.98], [-1.79, 3.69, 47.83], [-5.85, 0.86, 47.58], [-7.69, 0.86, 47.54], [-7.93, 3.69, 47.53], [-4.77, 3.69, 46.27], [-2.77, 0.86, 46.18], [-7.86, 5.11, 46.26], [-7.86, 2.26, 46.26], [-1.73, 2.46, 46.25], [-5.93, 2.14, 46.22], [-5.93, 5.24, 46.22], [-1.73, 4.92, 46.25], [-7.94, 3.69, 44.99], [-7.72, 0.86, 44.99], [-5.83, 0.86, 44.82], [-1.84, 3.69, 44.82], [-3.73, 3.69, 44.64], [-3.94, 0.87, 44.64], [-0.81, 0.87, 43.38], [-6.85, 3.68, 43.38], [-3.83, 2.28, 43.38], [-3.83, 5.1, 43.38], [-5.74, 5.25, 43.38], [-1.93, 4.95, 43.38], [-1.94, 2.44, 43.38], [-5.72, 2.11, 43.38], [-3.94, 0.87, 42.12], [-3.73, 3.69, 42.12], [-1.84, 3.69, 41.94], [-5.83, 0.86, 41.94], [-7.72, 0.86, 41.77], [-7.94, 3.69, 41.77], [-4.81, 3.7, 40.51], [-2.86, 0.86, 40.51], [-7.83, 5.1, 40.51], [-7.83, 2.28, 40.51], [-1.74, 2.43, 40.51], [-5.92, 2.13, 40.51], [-5.94, 5.27, 40.51], [-1.73, 4.94, 40.51], [-7.94, 3.69, 39.24], [-7.72, 0.86, 39.24], [-5.83, 0.86, 39.07], [-1.84, 3.69, 39.07], [-3.73, 3.69, 38.9], [-3.94, 0.87, 38.9], [-0.81, 0.87, 37.63], [-6.85, 3.68, 37.63], [-3.83, 2.28, 37.63], [-3.83, 5.1, 37.63], [-5.74, 5.25, 37.63], [-1.93, 4.95, 37.63], [-1.94, 2.44, 37.63], [-5.72, 2.11, 37.63], [-3.94, 0.87, 36.37], [-3.73, 3.69, 36.37], [-1.84, 3.69, 36.2], [-5.83, 0.86, 36.2], [-7.72, 0.86, 36.02], [-7.94, 3.69, 36.02], [-4.8, 3.69, 34.75], [-2.77, 0.86, 34.82], [-7.84, 5.1, 34.74], [-7.84, 2.28, 34.75], [-1.72, 2.46, 34.75], [-5.94, 2.13, 34.79], [-5.94, 5.25, 34.8], [-1.72, 4.91, 34.76], [-7.89, 3.68, 33.41], [-7.71, 0.87, 33.49], [-5.86, 0.87, 33.42], [-1.78, 3.68, 33.21], [-3.78, 3.67, 33.05], [-3.99, 0.88, 33.28], [-0.82, 0.89, 31.78], [-6.83, 3.66, 31.7], [-3.76, 2.17, 32.02], [-3.77, 5.19, 32.08], [-5.7, 5.22, 32.03], [-2.01, 5.06, 32.04], [-2.01, 2.35, 32.0], [-5.67, 2.12, 31.94], [-4.02, 0.8, 30.61], [-5.88, 0.79, 30.7], [-7.57, 0.96, 30.28]], "largest_force_eV_per_A": 0.035}, "notes_on_the_results": {"warnings": ["Alone, the slab of CoAl₂O₄ has states deep in its gap, as a face that isn't fully reconstructed does. Its bare levels, the dipole and the work may therefore be far from a real surface's, and so may the line-up where the crystals hardly bond."]}, "run_times": ["structure search with the learned potential PET-MAD and D3 (146 atoms): 425 s on 16 vCPUs (AMD EPYC).", "r²SCAN+rVV10 potentials and edges of a bulk crystal in our DFT code, 2 runs (2 to 14 atoms): 9 to 10 s each on 16 vCPUs (AMD EPYC, Intel Xeon).", "HSE06 band edges of a bulk crystal in our DFT code, 2 runs (2 to 14 atoms): 11 to 35 s each on 16 vCPUs (AMD EPYC, Intel Xeon).", "r²SCAN+rVV10 relaxation of a slab in our DFT code, 3 runs (48 to 146 atoms): 72 to 1,036 s each on 16 vCPUs (AMD EPYC, Intel Xeon).", "r²SCAN+rVV10 single point of a slab in our DFT code (146 atoms): 663 s on 60 vCPUs (Intel Xeon).", "r²SCAN+rVV10 single point of a slab in our DFT code, 2 runs (48 to 98 atoms): 46 to 158 s each on 16 vCPUs (AMD EPYC)."]}